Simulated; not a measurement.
{"formula": "Ir4PtIn5", "space_group": "P4/mmm", "property": "orbital make-up of the electronic states", "method": {"name": "r²SCAN, with Löwdin's projections of the states", "program": "our DFT code", "known_error": "In our tests on 61 crystals, our DFT code and VASP agreed within 0.05 eV on a centre and 1 point on a share nine times in ten, but another choice of orbitals often changes a share by 10 to 60% of itself, and typically moves a centre by 0.1 eV, or by 0.3 for an early metal's d and 0.7 for a metal's p."}, "notes": ["Our DFT code projects the states on free atoms' orbitals, made orthogonal by Löwdin's method, and our own script averages over energy, so counts and shares are approximate.", "A shell's centre is the mean energy of the middle 80% of its filled states, over all its element's atoms, and its marks are the means around their 10% and 90% points. Its count includes its share of the bonds, so a formally empty shell has one too.", "Energies are from the Fermi level, and states are counted down to −12 eV, or −17 for In 5s and In 5p. A shell may have gaps between its marks, so its centre is a mean and needn't be a level. Weight in a distant band can pull a mark far out, and the centre too.", "Densities of states are of both spins, and are converged to about 5%, except beside narrow peaks and in dips. Those at the Fermi level are averaged over about 0.1 eV, so beside a steep edge they take in its tail.", "The rest of the states lies in shells that aren't named, such as most elements' outer s, or in no orbital, as between the atoms. Most metals' empty p shells aren't projected on, so their neighbours' counts and shares take in part of that weight.", "These states are calculated without spin–orbit coupling, which would split In 5p, Ir 5d and Pt 5d."], "values": {"filled_shells": {"Pt 5d": {"electrons_per_atom": 9.1, "centre_eV": -3.6, "lower_mark_eV": -5.5, "upper_mark_eV": -2.0}, "Ir 5d": {"electrons_per_atom": 8.2, "centre_eV": -2.58, "lower_mark_eV": -4.9, "upper_mark_eV": -1.0}, "In 5s": {"electrons_per_atom": 0.9, "centre_eV": -7.24, "lower_mark_eV": -10.0, "upper_mark_eV": -4.0}, "In 5p": {"electrons_per_atom": 2.1, "centre_eV": -4.67, "lower_mark_eV": -8.6, "upper_mark_eV": -1.5}}, "states_at_the_fermi_level_per_eV_per_atom": 0.29, "mean_states_per_eV_per_atom_in_ranges_from_the_fermi_level": {"−1.5 to 0 eV": 0.67, "−0.3 to 0 eV": 0.25, "0 to 0.3 eV": 0.29, "0 to 1.5 eV": 0.37}, "shares_at_the_fermi_level_percent": {"Ir 5d": 51, "In 5p": 24, "Pt 5d": 9, "In 5s": 4, "the rest": 12}, "states_at_the_fermi_level_per_eV_per_atom_of_its_element": {"Pt 5d": 0.27, "Ir 5d": 0.37, "In 5s": 0.022, "In 5p": 0.14}}, "structure": {"cell": {"a": 3.061, "c": 18.072}, "sites": [["Pt", "1a", 0, 0, 0], ["Ir", "2g", 0, 0, 0.2026], ["Ir", "2g", 0, 0, 0.4011], ["In", "1d", 0.5, 0.5, 0.5], ["In", "2h", 0.5, 0.5, 0.1055], ["In", "2h", 0.5, 0.5, 0.3027]], "relaxed_in": "r²SCAN", "starting_structure": "a guess, made by putting other elements into a known structure and scaling its cell"}, "ground_state": {"method": "r²SCAN", "program": "our DFT code", "energy_above_hull_meV_per_atom": 88, "magnetic_order": "none"}, "notes_on_the_results": {"notes": ["Within 1.5 eV of the Fermi level the density of states, per eV and atom and averaged over about 0.1 eV, is highest (1.36) at the lower end of that range. Within 1.5 eV of the Fermi level it is lowest (0.24) at −0.20 eV."]}, "run_times": {"this_property": ["Our DFT code, r²SCAN single point with density of states (10 atoms, 432 k-points, 1,764-point k-mesh for the density of states): 20 s on 16 vCPUs (AMD EPYC)."]}}